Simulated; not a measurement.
{"film": "amorphous InGaZnO₄ of low density (5.24 g/cm³)", "defect": "one H in an oxygen vacancy", "series": "Single H atoms in oxygen vacancies in amorphous InGaZnO₄ of low density (5.24 g/cm³), from site to site", "method": "Plane-wave PAW DFT in our DFT code, at the one k-point (¼, ¼, ¼) and at the film's own fixed lattice. r²SCAN found the structures, with the middle of a smooth cutoff at 330 eV in the searches and then at 540 eV. HSE06, DD-PBE0 and HISS are single points at those structures, at 510 eV. DD-PBE0 has 1/ε∞ = 0.307 of exact exchange, by the film's calculated ε∞, and HISS is a double range-separated hybrid. An even number of electrons was relaxed without spin, and then tested for a lower magnetic state in r²SCAN, but in the hybrids only at saddles with a narrow gap. \"HSE06, relaxed\" is no single point, but has each structure converged again in HSE06. At each charge DFT relaxed starting structures about the site, and for a full shell that stayed there a learned potential proposed more. The lowest form at the site was taken, which needn't be the lowest in the cell. Where hops were searched, it then settled, step by step, into any lower minimum that it reaches with its electrons kept, either over less than 0.2 eV or, if that minimum is no hop away, by a way no higher than its lowest hop. Values are for the settled form unless they say otherwise. Only forms with the H on metal were searched, and a hydroxyl beside trapped electrons may lie lower. Further electrons count as the defect's if a metal within 4.2 Å of the H has a good share of them, so their trap may be a new bond beside it. Some starts at −1 moved metals or an O by 1 to 3 Å to make room for one, and how fast such a form arises is unknown. The learned potential followed up only the first round of those starts, and only where that gave a new or lower form. A hop moves an O or H by over 1.5 Å to another site, or changes what an H is bonded to. It keeps any trapped electrons at every minimum and saddle on its way, and in r²SCAN has a barrier back of at least 0.15 eV. Its barrier is r²SCAN's highest saddle over the start, with no zero-point energy or correction for images. Where it has several, those within 0.1 eV of that one were tested too, and some lower ones, as where its prefactor is large. Its rate adds the waiting time over any of them that lengthens the wait by a quarter or more in some method. An untested one may still be the slowest. A rate is along that one way, and counts no time in any minimum but the start. A hop's end may fall further. A single hop may be undone, so these aren't the activation energies of diffusion. Climbing-image nudged elastic bands (NEBs) ran towards the likeliest neighbouring minima. A saddle was sought at each hump, and any that converged was relaxed down both sides, until saddles, or NEBs with no hump, joined the two ends, or a few rounds had run. The lowest hops found are given, with each sort of end in turn. Rates are from harmonic transition-state theory with quantum modes and no thermal expansion, times Skodje and Truhlar's tunnelling factor for a parabolic barrier. A prefactor is one saddle's rate divided by exp(−barrier/kT), so it includes the zero-point energy, which the barrier leaves out. Every method's rate has r²SCAN's prefactor, in which any other mode within 15 cm⁻¹ of zero counts as 15. The modes are the whole cell's, at the lower cutoff. Structures and charges are r²SCAN's. In, Ga and Zn count as bonded to O within 2.65, 2.35 and 2.5 Å, and to H within 2.45, 2.2 and 2.25. A bond to O is broken or made if it passes that by 0.15 Å on both sides. Coordinates are in Å from the O, the vacant site, the H or the middle of two H.", "film's_making": "The film is modelled by 8 cubic, periodic and stoichiometric cells of 168 atoms, with no surface and no hydrogen of their own. A learned potential cooled each from a melt, at 10 K/ps from 1,900 to 700 K, in a swollen box that it then released, which left it less dense, with wider voids. r²SCAN relaxed the cells to zero pressure, though a cube keeps a shear stress of about 1 GPa, and aged them: it put a vacancy (neutral, and +2) or a proton at each O, or a hydride beside each metal atom, relaxed, undid that and relaxed again, and kept any form that was over 0.04 eV lower with no O–O or metal–metal bond. A wider search can still find lower ones. A sputtered or ALD film isn't made so, and its structure may differ.", "known_errors": "At 34 sites r²SCAN's search was repeated with twice the effort and another seed. Of their 50 lowest barriers, 37 stayed within 0.05 eV. The rest moved by a median of 24%, and three several-fold, mostly as the defect began in another form. At the full cutoff and with opposite finite differences, 12 hops' r²SCAN prefactors moved by 0.08 of a decade (root mean square; 20%), but the harmonic approximation itself wasn't tested. Converged again in cells eight times as large, in r²SCAN at the lower cutoff, 61 barriers moved by 0.10 eV (root mean square; 12% of their mean), and most where the defect rearranges the film widely. Nine more had saddles whose filled level lay over r²SCAN's conduction edge or within 0.3 eV of it, and at least four of those ionised. Even with their electrons kept at the defect, the nine fell by 25% on average (17% in HSE06 at those structures), and two by over 75%. At the same structures, 31 r²SCAN barriers differed in VASP by 0.05 eV (root mean square; 6%). Against the RPA at the same structures, 36 barriers of defects with H were on average 12% lower in r²SCAN, and 7 to 8% in HSE06 and DD-PBE0, while HISS's scattered by 12%. For 24 of bare vacancies, the root mean square difference was 5% in HSE06 and DD-PBE0, 10% in r²SCAN and 14% in HISS.", "lab_check": "We found no measured barrier or rate that is known to be this defect's, so these values are unchecked. Models of films' anneals and transistors' drift that were built on like calculations have missed their tests against measurements.", "cell": {"atoms": "In24 Ga24 Zn24 O96", "side_Å": 13.34, "film's_density_g/cm³": 5.24}, "site": "cell 8, site 78 (GaZn2), an O that was chosen at random, apart from its cell's others", "charges": [{"charge": "+1", "start": {"vacant_O_site_in_the_perfect_film": {"its_metals_(and_how_many_O_each_has)": "Ga at 1.83 Å (4 O), Zn at 1.94 Å (4 O), Zn at 1.96 Å (4 O)", "Bader_charge_e": -1.3, "electron's_potential_energy_over_the_mean_at_O_eV": 0.21}, "hydrogen_is": "H on metal", "hydrogen": [{"nearest_O_Å": 2.399, "its_metals": "Ga at 1.65 Å (3 O), Zn at 1.74 Å (3 O)", "Bader_charge_e": -0.44}]}, "search": "63 relaxations at neighbouring places, 49 NEBs and 50 saddles", "ionising": "It can give electrons to the conduction band, as it becomes a hydroxyl. In r²SCAN the lowest such way found has its top 1.68 eV over the start. That is only an upper bound, and has no rate, since the band lies well over its true edge at this k-point.", "hops": [{"hop": "H moves among the metals", "saddles_on_the_way": 2, "H_moves_Å": [3.02], "film's_change": {"furthest_move": "O by 1.41 Å", "move_over_0.5_Å": "9 O and 2 Zn", "bonds_broken": "1 In–O and 1 Ga–O", "bonds_made": "1 In–O, 2 Ga–O and 3 Zn–O"}, "saddle": {"its_unstable_mode_moves_most": "H", "hydrogen": [{"nearest_O_Å": 2.172, "its_metals": "In at 1.79 Å (5 O), Ga at 2.07 Å (4 O)", "Bader_charge_e": -0.42}], "atoms_within_3.5_Å_of_the_moving_H_xyz": "H 0.00 0.00 0.00; In 1.72 0.23 -0.41; Ga -0.25 0.04 2.05; O -1.57 1.11 1.01; Ga -0.98 1.98 -0.80; O 1.55 -0.35 1.81; O 1.03 -0.95 -2.19; Zn -0.25 -2.22 -1.51; O -1.48 0.76 -2.12; O 0.79 2.14 -1.55; O -2.13 -1.99 -1.00; O -1.09 -1.63 2.41; O 0.46 -3.17 0.10; Zn 0.14 0.32 -3.28; Zn -2.49 -2.07 0.89; O -0.29 3.38 0.59", "imaginary_wavenumber_cm⁻¹": 84}, "end": {"hydrogen_is": "H on metal", "hydrogen": [{"nearest_O_Å": 2.417, "its_metals": "In at 1.74 Å (4 O), Ga at 2.01 Å (4 O)", "Bader_charge_e": -0.38}]}, "end_over_the_start_eV": {"r²SCAN": 0.19, "HSE06": 0.3, "DD-PBE0": 0.3, "HISS": 0.45, "HSE06, relaxed": 0.32}, "barrier_eV": {"r²SCAN": 0.64, "HSE06": 0.78, "DD-PBE0": 0.8, "HISS": 1.0, "HSE06, relaxed": 0.8}, "barrier's_range_across_methods": {"eV": 0.36, "percent_of_their_mean": 44}, "zero-point_change_eV": -0.06, "rates": {"100 °C": {"prefactor_THz": 18.0, "log10_of_the_rate_per_second": {"r²SCAN": 4.6, "HSE06": 2.7, "DD-PBE0": 2.4, "HISS": -0.2, "HSE06, relaxed": 2.5}, "range_in_decades": 4.8, "H's_rate_over_D's": 1.1}, "250 °C": {"prefactor_THz": 14.0, "log10_of_the_rate_per_second": {"r²SCAN": 6.9, "HSE06": 5.6, "DD-PBE0": 5.4, "HISS": 3.5, "HSE06, relaxed": 5.4}, "range_in_decades": 3.4, "H's_rate_over_D's": 1.1}, "400 °C": {"prefactor_THz": 12.0, "log10_of_the_rate_per_second": {"r²SCAN": 8.3, "HSE06": 7.2, "DD-PBE0": 7.1, "HISS": 5.6, "HSE06, relaxed": 7.1}, "range_in_decades": 2.7, "H's_rate_over_D's": 1.0}}}, {"hop": "H moves among the metals", "saddles_on_the_way": 1, "H_moves_Å": [2.64], "film's_change": {"furthest_move": "O by 1.41 Å", "move_over_0.5_Å": "6 O, 1 In and 1 Zn", "bonds_broken": "2 In–O", "bonds_made": "2 Ga–O and 3 Zn–O"}, "saddle": {"its_unstable_mode_moves_most": "H", "hydrogen": [{"nearest_O_Å": 2.442, "its_metals": "In at 1.95 Å (5 O), Zn at 2.25 Å (4 O)", "Bader_charge_e": -0.47}], "atoms_within_3.5_Å_of_the_moving_H_xyz": "H 0.00 0.00 0.00; In 0.27 -1.73 0.85; Zn -0.89 1.10 -1.75; Ga 2.15 0.39 -0.83; O 2.02 -1.35 -0.24; O -2.06 1.32 -0.23; O 1.05 1.40 -2.15; O 2.27 1.86 0.29; O -0.76 -2.73 -0.87; O -1.68 -2.02 1.66; Ga -1.52 2.59 1.00; Zn -0.29 -1.92 -2.56; O -1.14 1.62 2.54; O 0.55 -1.10 3.04; O -1.69 -0.44 -2.79; In -1.95 -0.31 2.67", "imaginary_wavenumber_cm⁻¹": 62}, "end": {"hydrogen_is": "H on metal", "hydrogen": [{"nearest_O_Å": 2.572, "its_metals": "In at 1.78 Å (5 O)", "Bader_charge_e": -0.39}]}, "end_over_the_start_eV": {"r²SCAN": 0.48, "HSE06": 0.52, "DD-PBE0": 0.52, "HISS": 0.67, "HSE06, relaxed": 0.53}, "barrier_eV": {"r²SCAN": 0.73, "HSE06": 0.78, "DD-PBE0": 0.79, "HISS": 0.97, "HSE06, relaxed": 0.8}, "barrier's_range_across_methods": {"eV": 0.24, "percent_of_their_mean": 29}, "zero-point_change_eV": -0.09, "rates": {"100 °C": {"prefactor_THz": 47.0, "log10_of_the_rate_per_second": {"r²SCAN": 3.8, "HSE06": 3.1, "DD-PBE0": 2.9, "HISS": 0.6, "HSE06, relaxed": 2.9}, "range_in_decades": 3.2, "H's_rate_over_D's": 1.5}, "250 °C": {"prefactor_THz": 28.0, "log10_of_the_rate_per_second": {"r²SCAN": 6.4, "HSE06": 5.9, "DD-PBE0": 5.8, "HISS": 4.1, "HSE06, relaxed": 5.8}, "range_in_decades": 2.3, "H's_rate_over_D's": 1.3}, "400 °C": {"prefactor_THz": 22.0, "log10_of_the_rate_per_second": {"r²SCAN": 7.9, "HSE06": 7.5, "DD-PBE0": 7.4, "HISS": 6.1, "HSE06, relaxed": 7.4}, "range_in_decades": 1.8, "H's_rate_over_D's": 1.2}}}, {"hop": "from H on metal to a hydroxyl", "saddles_on_the_way": 3, "H_moves_Å": [2.31], "film's_change": {"furthest_move": "O by 1.60 Å", "move_over_0.5_Å": "8 O, 1 Ga, 2 In and 2 Zn", "bonds_broken": "1 In–O, 2 Ga–O and 2 Zn–O", "bonds_made": "1 In–O, 1 Ga–O and 2 Zn–O"}, "saddle": {"its_unstable_mode_moves_most": "H", "hydrogen": [{"nearest_O_Å": 1.464, "its_metals": "Ga at 1.84 Å (3 O), Zn at 2.15 Å (3 O)", "Bader_charge_e": -0.06}], "atoms_within_3.5_Å_of_the_moving_H_xyz": "H 0.00 0.00 0.00; O -0.37 1.35 -0.43; Ga 1.03 -0.66 1.37; Zn -0.99 -1.91 -0.12; Zn -2.14 0.84 0.14; Zn 0.32 2.31 1.22; O 1.04 0.87 2.45; O 2.04 1.55 -1.37; O -2.74 -0.92 -0.75; O 2.81 -0.76 0.73; Ga 0.45 2.03 -2.19; O -0.82 -2.44 -2.01; O 0.92 -2.23 2.32; In 3.18 -0.11 -1.25", "imaginary_wavenumber_cm⁻¹": 1204}, "end": {"hydrogen_is": "a hydroxyl", "hydrogen": [{"nearest_O_Å": 0.968, "next_O_Å": 1.93, "between_those_O_Å": 2.59, "nearest_O's_metals": "Zn at 1.93 Å (4 O), Zn at 2.02 Å (4 O)", "Bader_charge_e": 0.57}], "trapped_electrons": {"of_the_highest_filled_level": "Ga with 3 O has 21% (and gains 0.72 e), Zn with 3 O has 19% (and gains 0.44 e)", "closest_of_those_metals": "Ga–Zn at 2.58 Å, against 3.18 in the perfect film"}}, "end_over_the_start_eV": {"r²SCAN": 0.26, "HSE06": 0.14, "DD-PBE0": 0.17, "HISS": 0.27, "HSE06, relaxed": 0.15}, "barrier_eV": {"r²SCAN": 1.28, "HSE06": 1.25, "DD-PBE0": 1.3, "HISS": 1.41, "HSE06, relaxed": 1.28}, "barrier's_range_across_methods": {"eV": 0.16, "percent_of_their_mean": 12}, "zero-point_change_eV": -0.09, "rates": {"100 °C": {"prefactor_THz": 1200.0, "log10_of_the_rate_per_second": {"r²SCAN": -2.2, "HSE06": -1.9, "DD-PBE0": -2.4, "HISS": -4.0, "HSE06, relaxed": -2.2}, "range_in_decades": 2.1, "H's_rate_over_D's": 3.7}, "250 °C": {"prefactor_THz": 400.0, "log10_of_the_rate_per_second": {"r²SCAN": 2.3, "HSE06": 2.5, "DD-PBE0": 2.1, "HISS": 1.0, "HSE06, relaxed": 2.3}, "range_in_decades": 1.5, "H's_rate_over_D's": 2.2}, "400 °C": {"prefactor_THz": 260.0, "log10_of_the_rate_per_second": {"r²SCAN": 4.8, "HSE06": 5.0, "DD-PBE0": 4.7, "HISS": 3.8, "HSE06, relaxed": 4.9}, "range_in_decades": 1.2, "H's_rate_over_D's": 1.8}}}]}], "note_on_the_runs": "A run of rough relaxations has up to four, with the time of all and the steps of the longest.", "run_times": ["rough r²SCAN relaxations of a search, in our DFT code, 27 runs (168 atoms): 325 to 863 s each on 8 vCPUs (AMD EPYC, Intel Xeon).", "rough r²SCAN bands, with their saddles and descents, in our DFT code, 49 runs (168 atoms): 101 to 2,724 s each on 8 vCPUs (AMD EPYC, Intel Xeon).", "r²SCAN saddle search and single point, in our DFT code, 4 runs (168 atoms): 256 to 424 s each on 8 vCPUs (AMD EPYC).", "single points in HSE06, DD-PBE0, HISS, with the search for lower states, in our DFT code, 6 runs (168 atoms): 40 to 57 s each on one H200.", "HSE06 saddle search and single point, in our DFT code, 3 runs (168 atoms): 32 to 34 s each on one H200.", "r²SCAN relaxation and single point, in our DFT code, 3 runs (168 atoms): 246 to 325 s each on 8 vCPUs (AMD EPYC).", "HSE06 relaxation and single point, in our DFT code, 3 runs (168 atoms): 22 to 31 s each on one H200.", "the whole cell's rough r²SCAN force constants, by finite differences, in our DFT code, 4 runs (168 atoms): 174 to 244 s each on one H200."]}